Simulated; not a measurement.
{"property": "ideal shear strength", "host": "SiO2", "host_structure": "rutile-type", "load": "shear on (0 0 1) along [0 1 0]", "series": ["Ideal strengths of rutile-type SiO2", "The ideal strength of rutile-type crystals in shear on (0 0 1) along [0 1 0]"], "definition": "The crystal's (0 0 1) planes, whose normal is z, are sheared evenly towards [0 1 0], which is x, with its atoms and the other five stresses relaxed. The ideal strength is the first peak of the true stress against the engineering strain, along a path that keeps the cell's periodicity and the symmetry that the load leaves. It is an upper bound for a crystal with no defects, and real ones usually fail far below it.", "method": "r²SCAN, PBEsol and RPBE each relaxed the crystal and followed its own path, in VASP 6.6.1 (a patched build), in a cell of 6 atoms with 432 k-points and Gaussian smearing of 0.07 eV. All values are from plane waves to 600 eV and the PAW datasets Si and O_GW_new. Stresses were corrected for the basis's Pulay stress. An optimiser of ours relaxed whatever the load's symmetry leaves free, until what was left should change the stress by about 1% or 0.02 GPa, though a point, even the peak, can be some 6% high where the crystal is about to give way. The highest point was then nudged, within that symmetry, and relaxed again more tightly. A fall of under 2% or 0.03 GPa isn't counted as a peak. The peak is the highest calculated point, so its strain can be off by half a step, and its stress can be about 2% low. HSE06 is a single point at r²SCAN's peak, on 64 k-points. Its stress is the slope of its energy along that path, with r²SCAN's change to the finer mesh added, so it only estimates its own peak. The runs had no spin. r²SCAN's path was tested near its highest stress, and further back if it was unstable there. The test took the phonons by finite displacements (Phonopy), at the 6 wavevectors of a supercell of 36 atoms with 27 k-points, and long waves in every direction from the elastic constants under that stress. It misses instabilities at other wavevectors, and any that has healed by that strain. Wavevectors are in the conventional cell's reciprocal vectors. A long wave's stiffness isn't given where a phonon at Γ is imaginary. Gaps are those on the k-mesh. There is no spin–orbit coupling, zero-point motion or temperature.", "known_errors": "On the cases calculated so far, the main method missed its check against published measurements, most of them taken from abstracts or at second hand: a crystal's lowest limit in shear differed from the stress at an indenter's first pop-in by 38% (1.9 GPa) at the median of 22 crystals, and was the higher in 12, and the order was right in 83% of the pairs whose measurements differ by over 30%. In a sample of cases, a finer k-mesh with less smearing moved most peaks by under 1%, but several metals' by up to 7%. Where a curve pauses, the mesh can also decide whether that pause counts as the first peak, and so change the value severalfold. Single points in a second code, our DFT code, on the same structures gave most peak stresses within 2%, and all over 1 GPa within 6%. Where PBEsol's peak was estimated in the same way as HSE06's, as a test, it missed that functional's own by 1% at the median, but by over 10% in a few cases.", "peak_stress_GPa": {"r2SCAN": 51.4, "PBEsol": 49.1, "RPBE": 42.2, "HSE06": 51.9}, "agreement": "The methods span 9.7 GPa, or 20% of their mean size.", "strain_at_the_peak_percent": {"r2SCAN": 28.0, "PBEsol": 28.0, "RPBE": 26.8}, "how_the_path_ends": {"r2SCAN, PBEsol and RPBE": "The stress passes through a smooth peak."}, "earlier_instability": "In r²SCAN the path becomes unstable at about 24.2% strain and 49.4 GPa, which is 96% of its highest stress, by a soft phonon at Γ. Beyond that the crystal would leave this path. It may fail there, or turn into a less symmetric form that carries more, which wasn't followed.", "peak_stress_over_modulus_under_this_load_r2SCAN": 0.201, "unstrained_crystal": {"space_group": "P4_2/mnm (136)", "conventional_cell_to_which_the_indices_refer": {"r2SCAN": {"a_ang": 4.186, "c_ang": 2.67}, "PBEsol": {"a_ang": 4.197, "c_ang": 2.681}, "RPBE": {"a_ang": 4.272, "c_ang": 2.697}}, "modulus_under_this_load_from_the_elastic_constants_r2SCAN_GPa": 256, "the_same_from_a_parabola_through_the_path's_first_three_points_r2SCAN_GPa": 256, "structure_r2SCAN": {"cell_ang": [[0.0, -4.186, 0.0], [4.186, 0.0, 0.0], [0.0, 0.0, 2.67]], "atoms_ang": ["Si 0.000 0.000 0.000", "Si 2.093 -2.093 1.335", "O 1.282 -1.282 0.000", "O 2.904 -2.904 0.000", "O 3.375 -0.811 1.335", "O 0.811 -3.375 1.335"]}}, "path_r2SCAN": {"columns": ["strain_percent", "stress_GPa", "energy_meV_per_atom", "volume_change_percent", "strain_along_z_percent", "the_Si–O_bond_that_stretches_most_ang", "gap_eV"], "rows": ["0.0 | 0.0 | 0.0 | 0.0 | 0.0 | 1.76 | 6.51", "1.4 | 3.58 | 1.2 | 0.0 | 0.0 | 1.768 | 6.5", "3.5 | 8.93 | 7.6 | 0.1 | 0.0 | 1.78 | 6.46", "7.0 | 17.6 | 30.4 | 0.2 | 0.1 | 1.802 | 6.32", "10.5 | 25.9 | 67.8 | 0.5 | 0.3 | 1.828 | 6.11", "14.0 | 33.5 | 119.1 | 0.8 | 0.6 | 1.856 | 5.88", "17.5 | 40.1 | 182.7 | 1.2 | 0.9 | 1.889 | 5.63", "21.0 | 45.7 | 256.4 | 1.8 | 1.3 | 1.926 | 5.37", "24.5 | 49.8 | 337.6 | 2.6 | 1.9 | 1.972 | 5.1", "28.0 | 51.4 | 420.9 | 4.0 | 3.5 | 2.041 | 4.66", "29.8 | 51.0 | 461.8 | 5.0 | 4.6 | 2.083 | 4.43", "31.5 | 49.0 | 500.2 | 6.4 | 6.1 | 2.136 | 4.2"]}, "tests_of_stability_r2SCAN": {"columns": ["strain_percent", "lowest_phonon", "stiffness_of_the_softest_long_wave_GPa"], "rows": ["14.0 | 7.11 THz at Γ | 122.2", "21.0 | 5.72 THz at q = (0.5, 0.333, 0.167) | 109.8", "24.5 | 1.96i THz at Γ | –"]}, "path_PBEsol_strain_percent_and_stress_GPa": "0.0 0.0; 1.4 3.34; 3.5 8.33; 7.0 16.5; 10.5 24.1; 14.0 31.2; 17.5 37.4; 21.0 42.7; 24.5 46.7; 28.0 49.1; 31.5 48.4; 35.0 42.7", "path_RPBE_strain_percent_and_stress_GPa": "0.0 0.0; 1.4 3.05; 3.5 7.6; 7.0 15.0; 10.5 22.0; 14.0 28.4; 17.5 34.0; 21.0 38.5; 24.5 41.5; 26.8 42.2; 28.0 42.0; 29.8 41.0; 31.5 38.4", "at_the_highest_stress_r2SCAN": {"space_group": "P2_1/c (14)", "stresses_xx_yy_zz_yz_xz_xy_GPa_tension_positive": [-0.02, -0.07, -0.06, 0.0, 51.4, 0.0], "bonds_in_the_cell_with_their_lengths_unstrained_and_here_ang": ["4 Si–O: 1.76 to 2.04", "4 Si–O: 1.81 to 1.79", "4 Si–O: 1.76 to 1.67"], "structure": {"cell_ang": [[0.0, -4.22, 0.0], [4.172, 0.0, 0.0], [0.747, 0.0, 2.763]], "atoms_ang": ["Si 0.000 0.000 0.000", "Si 2.460 -2.110 1.382", "O 1.130 -1.391 0.009", "O 3.042 -2.829 -0.009", "O 3.590 -0.719 1.391", "O 1.330 -3.501 1.372"]}}, "gaps_there_on_HSE06's_mesh_eV": {"HSE06": 5.85, "r2SCAN": 4.73}, "run_times": ["r²SCAN relaxation of the crystal, in VASP (6 atoms): 101 s on 16 vCPUs (AMD EPYC).", "r²SCAN relaxations along the path, in VASP (6 atoms): 484 s on 16 vCPUs (Intel Xeon).", "HSE06 single point at the peak, in VASP (6 atoms): 154 s on 32 vCPUs (AMD EPYC).", "r²SCAN single point at the peak, in VASP (6 atoms): 13 s on 16 vCPUs (AMD EPYC).", "r²SCAN phonons and stiffness of the unstrained crystal, in VASP (24 atoms): 247 s on 32 vCPUs (AMD EPYC).", "r²SCAN phonons and stiffness of the strained crystal, in VASP, 3 runs (36 atoms): 581 to 834 s each on 32 vCPUs (AMD EPYC, Intel Xeon).", "PBEsol relaxation of the crystal, in VASP (6 atoms): 21 s on 16 vCPUs (AMD EPYC).", "PBEsol relaxations along the path, in VASP (6 atoms): 224 s on 16 vCPUs (Intel Xeon).", "RPBE relaxation of the crystal, in VASP (6 atoms): 21 s on 16 vCPUs (Intel Xeon).", "RPBE relaxations along the path, in VASP (6 atoms): 227 s on 16 vCPUs (Intel Xeon)."]}